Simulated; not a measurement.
{"series": "Diffusion of B along interfaces of W (bcc)", "what_changes": "the liner or cap", "about": "These values are gathered from the members' own records, and the series may have further members that aren't given here. A pair of members is compared in the methods that have both. The methods disagree on it if two put it in opposite orders, each by more than any stated margin, and it's otherwise too close to tell if one is within that margin. Signs are counted likewise. A percentage is null where the mean size is within the margin. Agreement between methods doesn't show that they're right.", "quantities": [{"quantity": "activation energy in the easiest direction, in eV", "methods_and_checks": ["r²SCAN forms and saddles in the DFT code, from a learned potential's search, with the other methods as single points on those structures, scaled to their own lattices. They're at 0 K, with one defect in a small periodic cell. Each activation energy counts from the lowest state in its own cell, so an interface that binds the mover can have a higher one than the crystal and still carry more. H, B, C, N and O were made to travel only as interstitials. Guests weren't tried inside the liner or cap. This sort missed its lab check, of activation energies along wires' interfaces. Differences between liners or caps were off by 0.39 eV, or 128% of their measured size. Real liners and caps are often amorphous, and ours are crystals."], "members": [{"member": "coherent interface of W(001) with TiN(001)", "r²SCAN": 2.39, "PBEsol": 2.24, "RPBE": 2.19}, {"member": "coincidence interface of W(001) with TiN(001)", "r²SCAN": 3.23, "PBEsol": 3.25, "RPBE": 2.97}, {"member": "coincidence interface of W(110) with N-terminated TiN(111)", "r²SCAN": 2.9, "PBEsol": 2.73, "RPBE": 2.66}], "agreement": {"margin": 0.05, "all methods": {"on_each_member's_sign": {"agree": 3, "disagree": 0}, "on_each_pair's_order": {"agree": 3, "disagree": 0}}, "PBEsol against r²SCAN": {"on_each_member's_sign": {"agree": 3, "disagree": 0}, "on_each_pair's_order": {"agree": 3, "disagree": 0}, "mean_difference": -0.1, "mean_absolute_difference_as_percent_of_the_mean_size": 4.0, "mean_absolute_difference_in_changes_between_members_as_percent_of_their_mean_size": 22.6}, "RPBE against r²SCAN": {"on_each_member's_sign": {"agree": 3, "disagree": 0}, "on_each_pair's_order": {"agree": 3, "disagree": 0}, "mean_difference": -0.233, "mean_absolute_difference_as_percent_of_the_mean_size": 8.2, "mean_absolute_difference_in_changes_between_members_as_percent_of_their_mean_size": 7.1}}}, {"quantity": "segregation energy of the lowest state, in eV (negative where it's bound)", "methods_and_checks": ["r²SCAN forms and saddles in the DFT code, from a learned potential's search, with the other methods as single points on those structures, scaled to their own lattices. They're at 0 K, with one defect in a small periodic cell. Each activation energy counts from the lowest state in its own cell, so an interface that binds the mover can have a higher one than the crystal and still carry more. H, B, C, N and O were made to travel only as interstitials. Guests weren't tried inside the liner or cap. This sort missed its lab check, of activation energies along wires' interfaces. Differences between liners or caps were off by 0.39 eV, or 128% of their measured size. Real liners and caps are often amorphous, and ours are crystals."], "members": [{"member": "coherent interface of W(001) with TiN(001)", "r²SCAN": -1.56, "PBEsol": -1.57, "RPBE": -1.43}, {"member": "coincidence interface of W(001) with TiN(001)", "r²SCAN": -4.18, "PBEsol": -4.18, "RPBE": -3.8}, {"member": "coincidence interface of W(110) with N-terminated TiN(111)", "r²SCAN": -2.08, "PBEsol": -1.93, "RPBE": -1.84}], "agreement": {"margin": 0.05, "all methods": {"on_each_member's_sign": {"agree": 3, "disagree": 0}, "on_each_pair's_order": {"agree": 3, "disagree": 0}}, "PBEsol against r²SCAN": {"on_each_member's_sign": {"agree": 3, "disagree": 0}, "on_each_pair's_order": {"agree": 3, "disagree": 0}, "mean_difference": 0.0467, "mean_absolute_difference_as_percent_of_the_mean_size": 2.0, "mean_absolute_difference_in_changes_between_members_as_percent_of_their_mean_size": 6.1}, "RPBE against r²SCAN": {"on_each_member's_sign": {"agree": 3, "disagree": 0}, "on_each_pair's_order": {"agree": 3, "disagree": 0}, "mean_difference": 0.25, "mean_absolute_difference_as_percent_of_the_mean_size": 9.6, "mean_absolute_difference_in_changes_between_members_as_percent_of_their_mean_size": 9.5}}}, {"quantity": "activation energy in the easiest direction less the perfect crystal's, in eV", "methods_and_checks": ["r²SCAN forms and saddles in the DFT code, from a learned potential's search, with the other methods as single points on those structures, scaled to their own lattices. They're at 0 K, with one defect in a small periodic cell. Each activation energy counts from the lowest state in its own cell, so an interface that binds the mover can have a higher one than the crystal and still carry more. H, B, C, N and O were made to travel only as interstitials. Guests weren't tried inside the liner or cap. This sort missed its lab check, of activation energies along wires' interfaces. Differences between liners or caps were off by 0.39 eV, or 128% of their measured size. Real liners and caps are often amorphous, and ours are crystals."], "members": [{"member": "coherent interface of W(001) with TiN(001)", "r²SCAN": 0.69, "PBEsol": 0.64, "RPBE": 0.62}, {"member": "coincidence interface of W(001) with TiN(001)", "r²SCAN": 1.53, "PBEsol": 1.64, "RPBE": 1.4}, {"member": "coincidence interface of W(110) with N-terminated TiN(111)", "r²SCAN": 1.2, "PBEsol": 1.13, "RPBE": 1.1}], "agreement": {"margin": 0.05, "all methods": {"on_each_member's_sign": {"agree": 3, "disagree": 0}, "on_each_pair's_order": {"agree": 3, "disagree": 0}}, "PBEsol against r²SCAN": {"on_each_member's_sign": {"agree": 3, "disagree": 0}, "on_each_pair's_order": {"agree": 3, "disagree": 0}, "mean_difference": -0.00333, "mean_absolute_difference_as_percent_of_the_mean_size": 6.7, "mean_absolute_difference_in_changes_between_members_as_percent_of_their_mean_size": 21.4}, "RPBE against r²SCAN": {"on_each_member's_sign": {"agree": 3, "disagree": 0}, "on_each_pair's_order": {"agree": 3, "disagree": 0}, "mean_difference": -0.1, "mean_absolute_difference_as_percent_of_the_mean_size": 8.8, "mean_absolute_difference_in_changes_between_members_as_percent_of_their_mean_size": 7.1}}}, {"quantity": "activation energy of that mover's dilute flux in the easiest direction less the perfect crystal's, in eV (with the segregation energy counted)", "methods_and_checks": ["r²SCAN forms and saddles in the DFT code, from a learned potential's search, with the other methods as single points on those structures, scaled to their own lattices. They're at 0 K, with one defect in a small periodic cell. Each activation energy counts from the lowest state in its own cell, so an interface that binds the mover can have a higher one than the crystal and still carry more. H, B, C, N and O were made to travel only as interstitials. Guests weren't tried inside the liner or cap. This sort missed its lab check, of activation energies along wires' interfaces. Differences between liners or caps were off by 0.39 eV, or 128% of their measured size. Real liners and caps are often amorphous, and ours are crystals."], "members": [{"member": "coherent interface of W(001) with TiN(001)", "r²SCAN": -0.87, "PBEsol": -0.93, "RPBE": -0.8}, {"member": "coincidence interface of W(001) with TiN(001)", "r²SCAN": -2.66, "PBEsol": -2.54, "RPBE": -2.4}, {"member": "coincidence interface of W(110) with N-terminated TiN(111)", "r²SCAN": -0.88, "PBEsol": -0.8, "RPBE": -0.74}], "agreement": {"margin": 0.05, "all methods": {"on_each_member's_sign": {"agree": 3, "disagree": 0}, "on_each_pair's_order": {"agree": 2, "disagree": 0, "too_close_to_tell": 1}}, "PBEsol against r²SCAN": {"on_each_member's_sign": {"agree": 3, "disagree": 0}, "on_each_pair's_order": {"agree": 2, "disagree": 0, "too_close_to_tell": 1}, "mean_difference": 0.0467, "mean_absolute_difference_as_percent_of_the_mean_size": 5.9, "mean_absolute_difference_in_changes_between_members_as_percent_of_their_mean_size": 10.1}, "RPBE against r²SCAN": {"on_each_member's_sign": {"agree": 3, "disagree": 0}, "on_each_pair's_order": {"agree": 2, "disagree": 0, "too_close_to_tell": 1}, "mean_difference": 0.157, "mean_absolute_difference_as_percent_of_the_mean_size": 10.7, "mean_absolute_difference_in_changes_between_members_as_percent_of_their_mean_size": 10.6}}}]}